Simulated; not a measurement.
{"material": "amorphous La₅₃Si₃₇Al₁₀ oxynitride with 8% N", "family": "silicate, aluminate and oxynitride glasses", "design": {"Al": 10, "Mg": 0, "Sr": 0, "La": 53, "Y": 0, "Sc": 0, "Ta": 0, "Ti": 0, "nitrogen": 8}, "nominal_atomic_percent": {"La": 20.23, "Si": 14.12, "Al": 3.82, "O": 56.89, "N": 4.95}, "method": "One small cell of this glass, which a learned potential quenched from the melt. r²SCAN in the DFT code relaxed the atoms without spin, in a cell whose volume the potential had set, and HSE06 was run on the result. A gap lies between a cell's highest filled and lowest empty levels at Γ, so tail and defect states count. The formation energy is from the elements' crystals and O₂ and N₂ molecules, with no correction. The quench is many orders of magnitude faster than any real melt's, and the glass has no hydrogen or pores, so a deposited film may be denser or lighter. This composition may crystallise, unmix or lose nitrogen when it is really melted.", "check_against_measurements": "None of these values has been checked against measurements.", "atoms_in_the_cell": {"Al": 3, "La": 17, "N": 4, "O": 46, "Si": 11}, "shows_crystalline_order": false, "formation_energy_ev_per_atom": -3.254, "r2scan_gap_ev": 3.386, "hse06_gap_ev": 4.372, "relaxation": {"converged": true, "steps": 7, "energy_change_ev": -0.124, "largest_force_left_ev_per_angstrom": 0.043}, "structure_from_the_learned_potential": {"cubic_cell_side_angstrom": 10.632, "positions_angstrom": {"Al": [[1.59, 10.265, 1.675], [2.795, 5.71, 0.97], [5.859, 6.806, 0.808]], "La": [[9.025, 7.462, 6.004], [5.51, 9.339, 3.217], [7.202, 0.118, 7.887], [3.467, 2.158, 7.844], [0.162, 5.288, 9.59], [9.132, 7.872, 1.709], [2.857, 1.253, 4.067], [4.132, 6.079, 8.63], [7.951, 4.553, 3.158], [0.608, 3.803, 5.824], [3.821, 4.792, 4.031], [5.392, 2.99, 0.075], [9.597, 0.991, 3.226], [7.202, 4.143, 7.076], [0.739, 9.237, 8.711], [2.022, 8.065, 3.983], [4.185, 10.134, 10.416]], "N": [[2.675, 7.745, 7.219], [1.411, 1.416, 2.028], [1.542, 4.196, 1.092], [9.901, 0.545, 7.89]], "O": [[9.94, 2.748, 9.823], [10.005, 3.376, 2.902], [5.054, 8.806, 6.867], [3.107, 9.841, 2.558], [2.183, 6.4, 10.106], [6.513, 1.937, 6.302], [8.013, 8.269, 7.947], [2.952, 10.26, 7.979], [10.25, 5.849, 2.237], [1.164, 2.556, 8.022], [3.651, 3.003, 2.298], [5.861, 0.699, 1.152], [2.806, 6.476, 2.533], [5.164, 0.899, 8.931], [1.824, 9.772, 0.021], [7.783, 9.859, 2.22], [8.421, 5.68, 8.377], [1.883, 5.177, 7.495], [3.013, 3.014, 5.597], [8.517, 1.265, 0.861], [4.587, 5.518, 0.587], [1.497, 4.435, 3.784], [0.375, 1.235, 5.298], [7.427, 9.895, 10.135], [7.117, 6.562, 2.021], [5.678, 6.186, 6.707], [7.67, 2.129, 3.793], [5.164, 8.386, 1.107], [4.893, 3.936, 8.594], [6.844, 8.08, 5.047], [5.255, 0.973, 4.167], [0.153, 7.043, 7.926], [8.744, 10.458, 5.456], [8.595, 5.269, 5.304], [6.511, 6.871, 9.776], [3.154, 9.805, 5.334], [9.238, 7.312, 10.16], [7.43, 2.322, 9.272], [7.818, 3.792, 0.749], [5.875, 3.713, 4.488], [3.135, 2.16, 10.526], [0.825, 6.52, 5.467], [9.434, 3.21, 7.296], [4.396, 7.327, 4.647], [0.309, 9.332, 2.531], [0.277, 9.288, 6.263]], "Si": [[1.441, 6.666, 6.975], [6.306, 2.109, 4.681], [10.158, 0.114, 6.206], [5.527, 7.54, 5.827], [8.445, 2.596, 10.501], [7.99, 7.092, 9.082], [10.245, 2.164, 8.259], [0.519, 4.481, 2.475], [2.35, 2.634, 1.282], [7.342, 0.072, 0.871], [3.41, 9.198, 6.823]]}}, "structure_relaxed_by_dft": {"cubic_cell_side_angstrom": 10.632, "positions_angstrom": {"Al": [[1.592, 10.256, 1.681], [2.787, 5.713, 0.993], [5.852, 6.819, 0.822]], "La": [[9.031, 7.483, 6.034], [5.511, 9.351, 3.215], [7.177, 0.132, 7.9], [3.46, 2.181, 7.827], [0.214, 5.235, 9.543], [9.122, 7.829, 1.724], [2.85, 1.273, 4.082], [4.156, 6.116, 8.652], [7.945, 4.514, 3.158], [0.556, 3.823, 5.795], [3.805, 4.806, 4.096], [5.404, 2.98, 0.05], [9.61, 0.955, 3.201], [7.202, 4.16, 7.044], [0.747, 9.244, 8.704], [2.032, 8.105, 4.002], [4.17, 10.151, 10.424]], "N": [[2.684, 7.745, 7.223], [1.43, 1.41, 2.042], [1.521, 4.191, 1.068], [9.916, 0.544, 7.854]], "O": [[9.937, 2.727, 9.817], [9.986, 3.349, 2.871], [5.062, 8.815, 6.886], [3.108, 9.834, 2.575], [2.16, 6.406, 10.133], [6.508, 1.922, 6.298], [8.018, 8.295, 7.969], [2.972, 10.247, 8.017], [10.258, 5.837, 2.279], [1.149, 2.608, 8.028], [3.636, 3.049, 2.311], [5.861, 0.714, 1.17], [2.797, 6.445, 2.565], [5.145, 0.96, 8.948], [1.798, 9.772, 0.026], [7.785, 9.827, 2.185], [8.411, 5.716, 8.354], [1.877, 5.195, 7.546], [3.008, 3.078, 5.623], [8.529, 1.221, 0.826], [4.576, 5.529, 0.564], [1.49, 4.357, 3.758], [0.385, 1.221, 5.268], [7.342, 9.892, 10.122], [7.111, 6.566, 2.031], [5.66, 6.186, 6.682], [7.699, 2.11, 3.822], [5.126, 8.383, 1.111], [4.883, 3.962, 8.564], [6.86, 8.085, 5.066], [5.267, 0.973, 4.153], [0.145, 7.05, 7.899], [8.794, 10.402, 5.401], [8.616, 5.251, 5.302], [6.518, 6.901, 9.79], [3.146, 9.838, 5.373], [9.246, 7.324, 10.17], [7.434, 2.296, 9.255], [7.814, 3.747, 0.735], [5.886, 3.7, 4.481], [3.145, 2.16, 10.536], [0.872, 6.484, 5.466], [9.422, 3.208, 7.289], [4.411, 7.377, 4.64], [0.311, 9.342, 2.564], [0.32, 9.281, 6.24]], "Si": [[1.448, 6.672, 6.976], [6.317, 2.093, 4.679], [10.178, 0.093, 6.178], [5.535, 7.556, 5.828], [8.445, 2.562, 10.484], [7.995, 7.109, 9.092], [10.24, 2.161, 8.244], [0.509, 4.449, 2.461], [2.349, 2.638, 1.286], [7.323, 0.063, 0.862], [3.422, 9.208, 6.84]]}}, "run_times": ["a learned potential's quench at 7 K/ps in LAMMPS, 4 melts to a run, 4 runs (398 to 401 atoms): 2,534 to 4,095 s each on 4 vCPUs (AMD EPYC, Intel Xeon).", "a learned potential's quench of 6 small cells in LAMMPS (81 atoms): 174 s on 4 vCPUs (Intel Xeon).", "r²SCAN relaxation, 6 runs (79 to 81 atoms): 31 to 68 s each on 16 vCPUs (AMD EPYC).", "r²SCAN single point, 6 runs (79 to 81 atoms): 7 to 14 s each on 16 vCPUs (AMD EPYC, Intel Xeon).", "HSE06 single point, 6 runs (79 to 81 atoms): 15 to 31 s each on 16 vCPUs (AMD EPYC)."]}